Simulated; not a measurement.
{"series": "The Σ77 (8-23)[11-2] symmetric tilt boundary in CsCl type crystals", "what_changes": "the crystal", "about": "These values are gathered from the members' own records, and the series may have further members that aren't given here. A pair of members is compared in the methods that have both. The methods disagree on it if two put it in opposite orders, each by more than any stated margin, and it's otherwise too close to tell if one is within that margin. Signs are counted likewise. A percentage is null where the mean size is within the margin. Agreement between methods doesn't show that they're right.", "quantities": [{"quantity": "the boundary's energy, in J/m²", "methods_and_checks": [{"for": ["CoAl"], "about": "DFT at 0 K in the DFT code, on the lowest form that a search with potentials found, but for any that was set aside. The boundary has the crystal's own composition. The parted faces keep the boundary's repeat, with no larger reconstruction, and may keep part of the boundary. A larger repeat or a further search may find a weaker cut. Our energies of conducting compounds' boundaries have no lab check, as we found no usable measurement."}, {"for": ["IrAl", "NiAl", "RhAl", "RuAl"], "about": "DFT at 0 K in the DFT code, on the lowest form that a search with potentials found, but for any that was set aside. r²SCAN relaxed it, and PBEsol and RPBE are single points, scaled to their own bulk volumes. The boundary has the crystal's own composition. The parted faces keep the boundary's repeat, with no larger reconstruction, and may keep part of the boundary. A larger repeat or a further search may find a weaker cut. Our energies of conducting compounds' boundaries have no lab check, as we found no usable measurement."}], "members": [{"member": "CoAl"}, {"member": "IrAl", "r²SCAN": 1.596, "PBEsol": 1.559, "RPBE": 1.361}, {"member": "NiAl", "r²SCAN": 1.3, "PBEsol": 1.193, "RPBE": 1.076}, {"member": "RhAl", "r²SCAN": 1.677, "PBEsol": 1.635, "RPBE": 1.43}, {"member": "RuAl", "r²SCAN": 1.832, "PBEsol": 1.79, "RPBE": 1.608}]}, {"quantity": "the work of separation, in J/m²", "methods_and_checks": [{"for": ["CoAl"], "about": "DFT at 0 K in the DFT code, on the lowest form that a search with potentials found, but for any that was set aside. The boundary has the crystal's own composition. The parted faces keep the boundary's repeat, with no larger reconstruction, and may keep part of the boundary. A larger repeat or a further search may find a weaker cut. Our energies of conducting compounds' boundaries have no lab check, as we found no usable measurement."}, {"for": ["IrAl", "NiAl", "RhAl", "RuAl"], "about": "DFT at 0 K in the DFT code, on the lowest form that a search with potentials found, but for any that was set aside. r²SCAN relaxed it, and PBEsol and RPBE are single points, scaled to their own bulk volumes. The boundary has the crystal's own composition. The parted faces keep the boundary's repeat, with no larger reconstruction, and may keep part of the boundary. A larger repeat or a further search may find a weaker cut. Our energies of conducting compounds' boundaries have no lab check, as we found no usable measurement."}], "members": [{"member": "CoAl"}, {"member": "IrAl", "r²SCAN": 3.46, "PBEsol": 3.66, "RPBE": 2.85}, {"member": "NiAl", "r²SCAN": 3.57, "PBEsol": 3.73, "RPBE": 2.88}, {"member": "RhAl", "r²SCAN": 3.24, "PBEsol": 3.48, "RPBE": 2.64}, {"member": "RuAl", "r²SCAN": 3.65, "PBEsol": 4.02, "RPBE": 3.18}]}, {"quantity": "the excess volume, in Å³/Å²", "methods_and_checks": [{"for": ["CoAl"], "about": "DFT at 0 K in the DFT code, on the lowest form that a search with potentials found, but for any that was set aside. The boundary has the crystal's own composition. The parted faces keep the boundary's repeat, with no larger reconstruction, and may keep part of the boundary. A larger repeat or a further search may find a weaker cut. Our energies of conducting compounds' boundaries have no lab check, as we found no usable measurement."}, {"for": ["IrAl", "NiAl", "RhAl", "RuAl"], "about": "DFT at 0 K in the DFT code, on the lowest form that a search with potentials found, but for any that was set aside. r²SCAN relaxed it, and PBEsol and RPBE are single points, scaled to their own bulk volumes. The boundary has the crystal's own composition. The parted faces keep the boundary's repeat, with no larger reconstruction, and may keep part of the boundary. A larger repeat or a further search may find a weaker cut. Our energies of conducting compounds' boundaries have no lab check, as we found no usable measurement."}], "members": [{"member": "CoAl"}, {"member": "IrAl", "r²SCAN": 0.54}, {"member": "NiAl", "r²SCAN": 0.36}, {"member": "RhAl", "r²SCAN": 0.47}, {"member": "RuAl", "r²SCAN": 0.31}]}]}